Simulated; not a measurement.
{"formula": "BaAuGa3", "space_group": "Cmcm", "property": "Bader charges", "method": {"name": "r²SCAN, with Bader's analysis of the density", "program": "our DFT code", "known_error": "In our tests on over 100 crystals, our DFT code's and VASP's mean charges of an element differed by 0.01 e in the median, and by about 0.3 e at most, in perchlorates, where our DFT code's match a calculation with all the electrons."}, "notes": ["Sites are numbered by element in the order of the structure's list, and are given only where an element's atoms differ by 0.05 e or more.", "A Bader charge is not an oxidation state: in a salt it's usually smaller, and in an alloy it also counts how the atoms share the space.", "Our own script averages the atoms' charges, and gives any maximum of the density on a bond between two like atoms of a non-metal or metalloid to those atoms.", "Electrons between the atoms, as in an electride, count as an atom's unless the density has a maximum there.", "The values leave out spin–orbit coupling."], "caution": "The crystal's structure or ground state is in some doubt; see the notes after the results.", "structure": {"cell": {"a": 6.553, "b": 10.876, "c": 6.295}, "sites": [["Ba", "4c", 0, 0.2374, 0.25], ["Au", "4c", 0, 0.888, 0.25], ["Ga", "4c", 0, 0.6419, 0.25], ["Ga", "8e", 0.274, 0, 0]], "relaxed_in": "r²SCAN", "starting_structure": "a guess, made by putting other elements into another crystal's structure, and relaxing or resizing it with learned potentials"}, "values": {"mean_charges_e": {"Ba": 1.26, "Au": -1.05, "Ga": -0.07}, "charges_of_unlike_sites_e": {"Ga1": -0.29, "Ga2": 0.04}, "mean_basin_volumes_Å3": {"Ba": 25.6, "Au": 27.3, "Ga": 19.7}}, "ground_state": {"method": "r²SCAN", "program": "our DFT code", "energy_above_hull_meV_per_atom": 0, "magnetic_order": "none"}, "notes_on_the_results": {"notes": ["The remaining notes are on the crystal's structure and ground state.", "Learned potentials relaxed some other structures of this formula and put them higher, and DFT didn't calculate them, so one may still be lower."]}, "run_times": {"this_property": ["Our DFT code, r²SCAN single point with Bader charges (10 atoms, 384 k-points): 37 s on 4 vCPUs (AMD EPYC)."]}}